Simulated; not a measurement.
{"reaction": "MoCl5 + Al(C2H5)3 → Mo(C2H5)Cl4 + Al(C2H5)2Cl", "what": "Exchange of ligands in the gas: Cl on Mo changes places with C2H5 on the Al of Al(C2H5)3.", "about": "One reaction of two uncharged molecules in the gas. The first is a precursor for atomic layer or chemical vapour deposition, a fragment of one or the product of its earlier exchanges, and the other a co-reactant, etchant, by-product or radical that it may meet. Such reactions run where doses overlap, and are only analogues of those on a surface. The reaction was listed by rule, so the same pair may react faster in another way, and its molecules may never have been made. Each is taken as a monomer, though some, such as BH3 and many of Al's, dimerise. Formulas show which atoms are joined, and no multiple bonds.", "method": {"program": "PySCF 2.15.1, in Gaussian basis sets with density fitting. Elements beyond Kr have scalar-relativistic core potentials, and lighter ones no relativity.", "search": "The learned potential OrbMol-v2 searched each molecule's shapes, conformers and spins. It sought the path from random guesses with the bonds half made, and by drawing the free molecules together, and followed each saddle down on both sides. Isomers of one complex are taken to interconvert freely.", "structures": "The lowest few forms of each molecule and the lowest path's saddles were relaxed in ωB97X-D3(BJ), in def2-TZVP with def2-SVP on C and H. So were that path's intermediates, and the reactants' complex and the deepest one where the potential binds them by over 34 kJ/mol, in one whole spin. That functional also gave the harmonic vibrations (by finite differences), the dipoles, the Mayer bond orders and the Hirshfeld charges, whose free atoms are spherical, spin-restricted Hartree–Fock ones.", "energies": "Single points on those structures in def2-TZVPD, with no counterpoise correction. ωB97M-V is the main method, and each molecule has the spin that is lowest in it. Open shells are unrestricted, and so is a singlet saddle, pair's complex or molecule with a partly filled d shell, where ωB97X-D3(BJ) finds that lower. Those states were tested for stability only in that functional, from which the others start. The d⁰ molecules of Cr, Ru and Os were tested too, unless a doubt says otherwise, but are taken as open shells only where all four functionals prefer that by 8 kJ/mol or more, since exact exchange favours it. Other singlet molecules are restricted and untested. r²SCAN has no exact exchange, and usually puts barriers too low. Spin–orbit coupling is left out, but for the levels of free O, OH and halogen atoms, which are from separate first-order PBE0 runs in our DFT code.", "CCSD(T)": "On restricted Hartree–Fock orbitals with a frozen core, in def2-TZVPP, plus MP2's change on going to def2-QZVPP. It isn't extrapolated to a complete basis. Transition metals' outer s and p shells, and the d shells of Ga to Br and In to I, are correlated in these valence bases with no counterpoise correction, which overbinds their saddles and complexes (by up to 26 kJ/mol, or 39%, in a few tests in MP2).", "thermal_terms": "Ideal gases at 1 bar, of rigid rotors with unscaled harmonic vibrations, each in one conformer. The entropy of modes under about 100 cm⁻¹ is damped by Grimme's formula. All the methods share these terms.", "rates": "Transition-state theory from the free reactants over each saddle, with Eckart's tunnelling. That is in series with their meeting, as hard spheres 5 Å across, and with the products' parting, by detailed balance with such a meeting (or for a single product, with its falling apart at kT/h). They're forward rates, in the limit of high pressure, with any complex in a steady state. An error of 10 kJ/mol changes one eightfold at 300 °C. The shared entropies' error can be tenfold too, and isn't in the spread."}, "known_errors": ["Against measurements on small molecules, ωB97M-V missed three of our five marks. Its reaction enthalpies are off by 7 kJ/mol on average (8%) in 27 cases with no transition metal, which passed, and by 20 (24%) in 14 with one, which missed. Its 16 rates of abstraction are off threefold on average, which passed. Its 12 other rates are off twentyfold, and their changes between like cases by 106%, which missed. The worst are its only two of transition metals: Ti(NMe2)4 with NH3 is ten million times too slow, for no known reason, and Fe(CO)4 with H2, which changes spin, 20,000 times too fast. Its 20 activation energies are off by 7 kJ/mol (42%), which missed. In that order CCSD(T), which lacks that Ti case, is off by 6%, 16%, elevenfold, eightfold and 21%. Four more cases have no calculated rate. Nearly all the rates are of silanes and germanes, and none is of Mo, W, Ru, Rh or Ir, nor of an exchange between centres, a silylation, an addition to an oxo or a transfer of O.", "In 47 random cases with a rate, most of them small, a separate search from other random starts gave one over ten times higher in 1 (2%), by 300,000 times, and over ten times lower in 2.", "DFT refines only the potential's lowest saddle for a stage, unless that fails. "], "molecules": {"MoCl5": {"spin": "doublet", "reacting_bonds": ["Mo–Cl 2.28 Å, order 1.13"], "charges_e": ["Mo +0.65"], "dipole_D": 1.23, "symmetry_number": 2}, "Al(C2H5)3": {"spin": "singlet", "reacting_bonds": ["Al–C 1.96 Å, order 1.03"], "charges_e": ["Al +0.57"], "dipole_D": 0.0, "symmetry_number": 3}, "Mo(C2H5)Cl4": {"spin": "doublet", "reacting_bonds": ["Mo–C 2.11 Å, order 1.02"], "charges_e": ["Mo +0.64"], "dipole_D": 3.54, "symmetry_number": 1}, "Al(C2H5)2Cl": {"spin": "singlet", "reacting_bonds": ["Al–Cl 2.11 Å, order 1.14"], "charges_e": ["Al +0.56"], "dipole_D": 2.16, "symmetry_number": 2}}, "reaction_enthalpy_at_298_K_kJ_mol": {"ωB97M-V": -123.6, "PW6B95-D3(BJ)": -116.2, "PBE0-D3(BJ)": -113.5, "r²SCAN-D4": -105.6, "CCSD(T)": -122.8, "range": "18.0 kJ/mol, 15% of their mean size", "signs": "agree"}, "of_which_zero_point_kJ_mol": 4.7, "reaction_entropy_at_298_K_J_mol_K": -5.1, "ωB97M-V_reaction_free_energy_at_1_bar_kJ_mol": {"100 °C": -122.1, "200 °C": -122.2, "300 °C": -122.3, "400 °C": -122.6}, "paths": [{"whole_spin": "doublet", "tries": 88, "path": "The lowest found. A lower one may exist.", "stages": [{"no_saddle_in_DFT": "On the potential the free reactants can fall together into the products' complex with no barrier. ωB97X-D3(BJ) single points at 27 places on that approach, from +9 to -129 kJ/mol over those molecules in their lowest spins, rise by 5 kJ/mol, so there may be a barrier of up to about that, but a search from their top found no saddle of this reaction."}], "lowest_complexes_found": [{"what": "the products' complex", "enthalpy_over_the_free_reactants_at_298_K_kJ_mol": {"ωB97M-V": -197.1, "PW6B95-D3(BJ)": -196.8, "PBE0-D3(BJ)": -189.0, "r²SCAN-D4": -177.7, "range": "19.4 kJ/mol, 10% of their mean size", "signs": "agree"}, "entropy_at_298_K_J_mol_K": -198.8, "parting": ["Mo–Cl 2.59 Å, order 0.56", "Al–C 3.47 Å, order 0.00"], "forming": ["Mo–C 2.10 Å, order 1.09", "Al–Cl 2.26 Å, order 0.66"], "other_bonds_between_the_two": ["Mo–H 2.25 Å, order 0.15", "Cl–Al 2.31 Å, order 0.57"], "charge_on_the_first_reactants_atoms_e": -0.02, "spin_on_them": 1.05}, {"what": "the reactants' complex", "enthalpy_over_the_free_reactants_at_298_K_kJ_mol": {"ωB97M-V": -40.6, "PW6B95-D3(BJ)": -45.9, "PBE0-D3(BJ)": -44.9, "r²SCAN-D4": -52.3, "range": "11.7 kJ/mol, 25% of their mean size", "signs": "agree"}, "entropy_at_298_K_J_mol_K": -180.9, "parting": ["Mo–Cl 2.35 Å, order 0.91", "Al–C 1.97 Å, order 1.02"], "forming": ["Mo–C 4.26 Å, order 0.00", "Al–Cl 2.57 Å, order 0.28"], "charge_on_the_first_reactants_atoms_e": 0.29, "spin_on_them": 0.99}]}], "rates": {"no_saddle": "The methods enter only by the reaction's free energy, so their agreement says nothing of the rate's error.", "°C": [100, 200, 300, 400], "log10_rate_constant_cm3_per_molecule_and_s": {"hard spheres": [-9.6, -9.6, -9.5, -9.5]}, "ωB97M-V_log10_chance_per_collision": [0.0, 0.0, 0.0, 0.0], "ωB97M-V_limited_at_300_°C_by": "the reactants' meeting, so this is only a ceiling, and the need to line up can make the real rate far lower"}, "doubts": ["Some of these results are doubtful; see the notes after them."], "notes_on_the_results": {"doubts": ["A stage of the doublet path has no saddle in DFT, and its rate takes that stage to be no bottleneck."]}, "run_times": ["search over shapes, conformers and spins, with the learned potential OrbMol-v2, 4 runs (6 to 22 atoms): 19 to 98 s each on 4 vCPUs (AMD EPYC, Intel Xeon).", "ωB97X-D3(BJ) relaxations and vibrations, and single points in four functionals, in PySCF (6 atoms): 1,621 s on 16 vCPUs (AMD EPYC).", "ωB97X-D3(BJ) relaxations and vibrations, and single points in four functionals, in PySCF, 3 runs (12 to 22 atoms): 462 to 2,024 s each on 8 vCPUs (AMD EPYC, Intel Xeon).", "search for a reaction's path, with the learned potential OrbMol-v2 (28 atoms): 572 s on 16 vCPUs (Intel Xeon).", "single points along a path in PySCF, with no result as it passed its time limit: 60,004 s on 16 vCPUs (AMD EPYC).", "ωB97X-D3(BJ) single points along a path, and a saddle search from its top, in PySCF (28 atoms): 25,937 s on 32 vCPUs (Intel Xeon).", "ωB97X-D3(BJ) relaxation of a complex, its vibrations, and single points in four functionals, in PySCF, 2 runs (28 atoms): 11,681 to 13,490 s each on 16 vCPUs (AMD EPYC, Intel Xeon).", "CCSD(T) in a triple-zeta basis, and MP2 in that and a quadruple-zeta one, in PySCF, 2 runs (6 to 16 atoms): 795 to 2,445 s each on 16 vCPUs (AMD EPYC).", "CCSD(T) in a triple-zeta basis, and MP2 in that and a quadruple-zeta one, in PySCF, 2 runs (12 to 22 atoms): 1,993 to 10,644 s each on 32 vCPUs (AMD EPYC, Intel Xeon)."]}